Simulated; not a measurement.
{"material": "amorphous La₄₆Si₃₉Ta₁₅ oxynitride with 39% N", "family": "silicate, aluminate and oxynitride glasses", "design": {"Al": 0, "Mg": 0, "Sr": 0, "La": 46, "Y": 0, "Sc": 0, "Ta": 15, "Ti": 0, "nitrogen": 39}, "nominal_atomic_percent": {"La": 18.08, "Si": 15.33, "Ta": 5.9, "O": 37.02, "N": 23.67}, "method": "One small cell of this glass, which a learned potential quenched from the melt. r²SCAN in the DFT code relaxed the atoms without spin, in a cell whose volume the potential had set, and HSE06 was run on the result. A gap lies between a cell's highest filled and lowest empty levels at Γ, so tail and defect states count. The formation energy is from the elements' crystals and O₂ and N₂ molecules, with no correction. The quench is many orders of magnitude faster than any real melt's, and the glass has no hydrogen or pores, so a deposited film may be denser or lighter. This composition may crystallise, unmix or lose nitrogen when it is really melted.", "check_against_measurements": "None of these values has been checked against measurements.", "atoms_in_the_cell": {"La": 15, "N": 19, "O": 30, "Si": 13, "Ta": 4}, "shows_crystalline_order": false, "formation_energy_ev_per_atom": -2.564, "r2scan_gap_ev": 3.091, "hse06_gap_ev": 3.939, "relaxation": {"converged": true, "steps": 11, "energy_change_ev": -0.238, "largest_force_left_ev_per_angstrom": 0.043}, "structure_from_the_learned_potential": {"cubic_cell_side_angstrom": 10.617, "positions_angstrom": {"La": [[0.408, 6.161, 8.993], [3.659, 0.403, 6.863], [6.926, 5.341, 8.921], [0.107, 10.064, 6.447], [0.455, 4.746, 5.38], [7.151, 0.401, 2.303], [0.553, 0.752, 2.302], [7.322, 0.087, 8.119], [7.892, 3.986, 2.929], [6.383, 8.074, 0.517], [3.284, 3.225, 3.169], [2.671, 6.936, 1.793], [5.727, 8.115, 4.381], [4.083, 4.937, 6.495], [9.405, 7.819, 3.426]], "N": [[7.361, 1.839, 4.366], [5.091, 1.052, 8.962], [8.852, 5.991, 6.83], [8.385, 2.297, 1.2], [2.472, 10.464, 0.805], [1.605, 4.966, 0.31], [2.171, 8.902, 3.192], [2.305, 7.867, 10.089], [5.445, 2.2, 6.617], [7.562, 8.166, 8.151], [7.311, 2.699, 8.901], [9.819, 5.35, 2.065], [6.083, 6.526, 6.472], [5.057, 7.577, 8.901], [9.107, 4.77, 10.013], [2.474, 2.487, 9.229], [3.977, 2.855, 0.733], [4.899, 4.051, 8.7], [9.373, 7.446, 0.216]], "O": [[2.863, 5.838, 8.46], [0.227, 9.696, 10.099], [7.696, 6.142, 4.265], [7.144, 4.115, 5.936], [0.756, 7.286, 4.902], [10.361, 2.029, 9.18], [9.631, 3.108, 4.698], [10.275, 8.138, 7.784], [2.551, 3.87, 5.316], [8.754, 8.571, 5.689], [5.036, 10.283, 3.853], [4.172, 5.984, 0.101], [8.083, 9.887, 10.425], [9.679, 9.622, 1.819], [4.598, 8.224, 2.097], [5.38, 3.631, 4.183], [2.623, 10.333, 8.895], [9.845, 0.484, 4.293], [7.282, 5.86, 0.955], [2.268, 9.263, 5.893], [1.301, 1.385, 7.039], [8.869, 1.091, 6.584], [3.479, 7.073, 4.814], [2.737, 1.017, 3.297], [5.542, 9.285, 6.725], [1.701, 5.133, 2.987], [5.041, 0.178, 1.122], [0.788, 2.982, 2.06], [0.74, 3.987, 7.66], [7.304, 8.656, 2.7]], "Si": [[1.061, 2.478, 8.244], [8.931, 5.9, 0.696], [5.667, 2.566, 8.316], [2.19, 8.097, 4.728], [0.725, 4.571, 1.74], [1.887, 9.51, 10.097], [7.49, 5.72, 5.842], [8.93, 1.652, 5.037], [9.488, 9.118, 0.25], [5.991, 7.916, 7.535], [3.603, 6.956, 9.448], [6.29, 2.803, 5.288], [8.842, 7.696, 7.105]], "Ta": [[8.83, 2.84, 10.041], [3.646, 10.076, 2.512], [3.71, 1.156, 10.336], [3.273, 4.092, 10.081]]}}, "structure_relaxed_by_dft": {"cubic_cell_side_angstrom": 10.617, "positions_angstrom": {"La": [[0.431, 6.156, 8.984], [3.717, 0.358, 6.865], [7.014, 5.306, 8.902], [0.152, 10.044, 6.37], [0.449, 4.753, 5.383], [7.176, 0.385, 2.262], [0.517, 0.76, 2.177], [7.35, 0.051, 8.072], [7.926, 3.955, 2.918], [6.299, 8.064, 0.474], [3.237, 3.224, 3.208], [2.61, 6.957, 1.742], [5.681, 8.084, 4.371], [4.101, 4.913, 6.519], [9.357, 7.836, 3.471]], "N": [[7.358, 1.864, 4.351], [5.125, 1.018, 9.002], [8.833, 6.022, 6.847], [8.504, 2.244, 1.242], [2.492, 10.469, 0.787], [1.606, 4.941, 0.341], [2.138, 8.898, 3.175], [2.243, 7.89, 10.027], [5.515, 2.145, 6.671], [7.533, 8.143, 8.179], [7.351, 2.689, 8.943], [9.819, 5.349, 2.107], [6.065, 6.545, 6.453], [4.996, 7.682, 8.876], [9.141, 4.732, 10.05], [2.507, 2.522, 9.208], [3.979, 2.866, 0.745], [4.945, 4.051, 8.716], [9.476, 7.416, 0.19]], "O": [[2.833, 5.904, 8.366], [0.213, 9.75, 10.145], [7.682, 6.108, 4.266], [7.131, 4.125, 5.977], [0.731, 7.343, 4.927], [10.436, 1.995, 9.219], [9.632, 3.09, 4.688], [10.25, 8.185, 7.774], [2.526, 3.856, 5.332], [8.71, 8.602, 5.71], [4.976, 10.246, 3.901], [4.123, 6.043, 0.039], [8.075, 9.842, 10.424], [9.635, 9.583, 1.829], [4.563, 8.256, 2.058], [5.337, 3.603, 4.248], [2.634, 10.384, 8.913], [9.808, 0.463, 4.223], [7.317, 5.904, 0.949], [2.336, 9.255, 5.879], [1.325, 1.382, 7.03], [8.884, 1.059, 6.551], [3.448, 7.044, 4.767], [2.703, 1.027, 3.289], [5.58, 9.295, 6.689], [1.696, 5.16, 3.018], [5.032, 0.226, 1.178], [0.825, 2.983, 2.105], [0.721, 3.979, 7.667], [7.256, 8.657, 2.699]], "Si": [[1.081, 2.474, 8.226], [8.971, 5.905, 0.709], [5.694, 2.548, 8.372], [2.186, 8.098, 4.709], [0.732, 4.568, 1.782], [1.871, 9.538, 10.088], [7.478, 5.729, 5.853], [8.931, 1.627, 5.01], [9.487, 9.095, 0.256], [5.972, 7.92, 7.53], [3.558, 7.002, 9.382], [6.299, 2.802, 5.327], [8.819, 7.722, 7.121]], "Ta": [[8.899, 2.806, 10.074], [3.624, 10.09, 2.55], [3.705, 1.154, 10.332], [3.289, 4.087, 10.11]]}}, "run_times": ["a learned potential's quench at 7 K/ps in LAMMPS, 4 melts to a run, 4 runs (399 to 402 atoms): 2,717 to 3,139 s each on 4 vCPUs (AMD EPYC, Intel Xeon).", "a learned potential's quench of 6 small cells in LAMMPS (79 atoms): 207 s on 4 vCPUs (AMD EPYC).", "r²SCAN relaxation, 6 runs (79 to 81 atoms): 49 to 252 s each on 16 vCPUs (AMD EPYC, Intel Xeon).", "r²SCAN single point, 6 runs (79 to 81 atoms): 7 to 21 s each on 16 vCPUs (AMD EPYC, Intel Xeon).", "HSE06 single point, 6 runs (79 to 81 atoms): 16 to 39 s each on 16 vCPUs (AMD EPYC, Intel Xeon)."]}